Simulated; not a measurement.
{"material": "P6₃/mmc Os(0001) on P6₃/mmc AgCoO₂(0001)", "family": "metals on semiconductors and insulators", "design": {"substrate": "AgCoO2", "film": "Os", "fit": 1}, "method": "One abrupt interface between two stoichiometric slabs in vacuum, at 0 K, with the film strained to the substrate. Indices are on the axes of each space group's standard setting. Each crystal was relaxed beforehand in r²SCAN+rVV10 in VASP. The learned potential PET-MAD ranked its faces and endings, and with D3 chose the arrangement, and but for magnetic metals and some other magnets set the film's thinning and inner displacements and each slab's far face, which DFT holds as they are. r²SCAN+rVV10 in our DFT code (PAW, 480 eV, dipole correction) relaxed up to 6 Å on each side of the interface, and the same atoms of each slab alone, for up to three pairs of endings. The values are those of the pair with the highest work of separation less the cost of its two cuts, which is the potential's less what the bare slabs gain in DFT. Band edges are those of the unstrained bulk crystals in HSE06, plus any spin–orbit shift from r²SCAN in VASP, lined up by the atoms' potentials in each slab's middle, and followed to the interface along any field there.", "check_against_measurements": {"summary": "The barriers were compared with published measurements on 249 pairs, whatever face was measured and with a pair's two barriers related by its measured gap, and were 0.45 eV off for electrons and 0.53 for holes (root mean square), with the largest misses on wide gaps. Their differences between two substrates under one metal beat predicting none, though for electrons only narrowly without the gaps of over 5 eV, but those between two metals on one substrate didn't: they were 0.44 eV off against 0.38, though 70% of those measured at 0.2 eV or more had the right sign. The works were compared with those of 62 pairs, mostly from liquid drops on ceramics or glass and then raised by 28% (the median by which the solid metals' calculated surface energies exceed their liquids' measured surface tensions), and were 0.76 J/m² too high on average, most of all on nitrides, SiC and diamond, and their differences were worse than predicting none (1.04 against 0.54 J/m²). The dipole is unchecked. Where two metals' barriers were calculated to differ by 0.65 eV or more, the measured difference was typically a third of that, so a ranking of metals is the calculation's, and may not hold in real contacts. The 25 electron barriers that were calculated at 0.6 eV or less, with 1.5 eV or more for holes, were 0.5 eV too low on average. About a fifth of the library was added after this comparison: most of its magnets, ordered alloys and semimetals, every crystal of over 24 atoms, and those with Pr, Nd or a noble gas. Eleven electron barriers with those metals, seven of them Cr's, were then 0.77 eV off, or 0.43 without Cr on BN, which was 2.2 eV too low. Three more were stopped unfinished.", "properties": {"electron barrier": {"bar": "missed, with an error in a change of substrate of 0.63 eV, against a bar of 0.40 and 1.31 for predicting no change", "least_change_taken_as_resolved": "0.65 eV"}, "hole barrier": {"bar": "missed, with an error in a change of substrate of 0.80 eV, against a bar of 0.40 and 1.71 for predicting no change", "least_change_taken_as_resolved": "0.8 eV"}}, "failed": {"a barrier's change between two metals on one substrate": "an error of 0.44 eV, against a bar of 0.40 and 0.38 for predicting no change", "work of separation": "an error in a change of 1.04 J/m², against a bar of 0.45 and 0.54 for predicting no change"}}, "known_limit": "Against measurements of liquid metals on crystals with a gap, this method's works of separation did worse than predicting no change. They are those of ideal, clean faces, and can be many times the measured ones, above all on diamond, SiC and nitrides.", "warnings": ["Nothing tests how far the two crystals would react in time, or whether this interface could be grown. Other faces, endings or oxygen contents can give very different values."], "caution": "Some of these results are doubtful; see the notes after them.", "substrate": {"formula": "AgCoO2", "space_group": "P6_3/mmc", "lattice_lengths_A": [2.853, 2.853, 12.242], "face": "(0001)", "cells_in_the_ending": 2, "outer_planes_before_relaxing": "Ag, O₂ at 2.1 Å", "on_the_relaxed_bare_face": "each element's outermost atom lies at a depth of 0.0 Å for Ag, 1.7 Å for O and 2.7 Å for Co", "hse06_gap_eV": 2.8, "r2scan_rvv10_gap_without_spin_orbit_coupling_eV": 1.12, "spin_orbit_coupling_included": true, "bare_ionisation_energy_eV": 5.27, "bare_electron_affinity_eV": 2.47}, "film": {"formula": "Os", "space_group": "P6_3/mmc", "lattice_lengths_A": [2.728, 2.728, 4.315], "face": "(0001)", "cells_in_the_ending": 1, "outer_planes_before_relaxing": "Os, Os at 2.2 Å", "note": "The lattice lengths are the unstrained crystal's, and the bare levels the strained film's.", "bare_work_function_eV": 5.31}, "fit": "2 cells of Os(0001) on 2 of AgCoO₂(0001), with [11-20] along [11-20], in 14.1 Å² and 44 atoms; the film is strained by +4.6% and +4.6% in the plane and −2.0% along its normal", "values": {"electron_barrier_eV": 1.48, "hole_barrier_eV": 1.32, "work_of_separation_J_per_m2": 2.85, "shortest_distance_across_A": 2.74, "interface_dipole_eV": 1.37}, "standard_errors": {}, "definitions": {"electron_barrier_eV": "The substrate's conduction edge less the Fermi level.", "hole_barrier_eV": "The Fermi level less the substrate's valence edge.", "work_of_separation_J_per_m2": "The energy to part the interface into two relaxed slabs, with the film still strained.", "shortest_distance_across_A": "The shortest distance between an atom of the substrate and one of the film.", "interface_dipole_eV": "How far joining raises the film's levels against the substrate's, from where a common vacuum level puts them."}, "search": ["the learned potential PET-MAD, with D3's dispersion, relaxed 32 placings, and has a work of separation of 2.95 J/m² for this one", "AgCoO₂(0001) is made neutral by a partly filled outer plane, and ends, before relaxing and in 2 cells of its face, in Ag, O₂ at 2.1 Å", "Os ends, before relaxing and in one cell of its face, in Os, Os at 2.2 Å"], "other_endings": [], "bonding": "shortest distance across 2.74 Å (Os–Ag, the film's atom first); contacts within 1.17 times their covalent radii and 0.7 Å of both atoms' shortest: Os–Ag 21.3 per nm² at 2.74–2.80 Å", "structure": {"cell_A": [[2.853, 0.0, 0.0], [0.0, 4.941, 0.0], [0.0, 0.0, 50.4]], "symbols": "Ag O O Co Co O O Ag Ag O O Co Co O O Ag Ag O O Co Co O O Ag Ag O O Co Co O O Ag Os Os Os Os Os Os Os Os Os Os Os Os", "substrate_atoms": 32, "positions_from_the_learned_potential_A": [[1.43, 0.67, 7.02], [1.43, 4.15, 8.75], [2.85, 1.62, 8.71], [2.85, 0.0, 9.7], [1.43, 2.48, 9.65], [1.43, 0.84, 10.63], [2.85, 3.28, 10.61], [1.43, 0.82, 12.72], [-0.0, 3.29, 12.72], [1.43, 0.82, 14.82], [-0.0, 3.29, 14.82], [0.0, 0.0, 15.78], [1.43, 2.47, 15.78], [1.43, 4.12, 16.74], [-0.0, 1.65, 16.74], [1.43, 4.12, 18.84], [-0.0, 1.65, 18.84], [1.43, 4.12, 20.94], [-0.0, 1.65, 20.94], [0.0, 0.0, 21.9], [1.43, 2.47, 21.9], [1.43, 0.82, 22.86], [-0.0, 3.29, 22.86], [1.43, 0.82, 24.96], [-0.0, 3.29, 24.96], [1.42, 0.8, 27.05], [2.85, 3.31, 27.03], [2.85, 0.0, 28.02], [1.42, 2.47, 27.97], [1.42, 4.09, 28.96], [2.85, 1.68, 28.93], [0.11, 3.03, 30.75], [0.13, 2.92, 43.38], [1.56, 2.1, 41.35], [0.13, 2.92, 39.23], [1.56, 2.11, 37.11], [0.13, 2.93, 34.96], [1.55, 2.03, 32.92], [1.56, 0.45, 43.38], [0.13, 4.57, 41.35], [1.56, 0.45, 39.23], [0.13, 4.56, 37.12], [1.56, 0.45, 35.01], [0.13, 4.69, 32.95]], "relaxed_positions_A": [[1.43, 0.67, 7.02], [1.43, 4.15, 8.75], [2.85, 1.62, 8.71], [2.85, 0.0, 9.7], [1.43, 2.48, 9.65], [1.43, 0.84, 10.63], [2.85, 3.28, 10.61], [1.43, 0.82, 12.72], [0.0, 3.29, 12.72], [1.43, 0.82, 14.82], [0.0, 3.29, 14.82], [0.0, 0.0, 15.78], [1.43, 2.47, 15.78], [1.43, 4.12, 16.74], [0.0, 1.65, 16.74], [1.43, 4.12, 18.84], [0.0, 1.65, 18.84], [1.43, 4.12, 20.94], [0.0, 1.65, 20.94], [0.0, 0.0, 21.9], [1.43, 2.47, 21.9], [1.43, 0.82, 22.86], [0.0, 3.29, 22.86], [1.43, 0.82, 24.96], [0.0, 3.29, 24.96], [1.42, 0.79, 27.07], [2.84, 3.3, 27.06], [2.84, -0.01, 28.05], [1.42, 2.45, 27.99], [1.41, 4.07, 28.99], [2.84, 1.66, 28.95], [0.11, 3.03, 30.73], [0.14, 2.97, 43.34], [1.57, 2.14, 41.32], [0.14, 2.97, 39.19], [1.57, 2.14, 37.06], [0.14, 2.97, 34.95], [1.56, 2.1, 32.94], [1.57, 0.5, 43.34], [0.14, 4.61, 41.32], [1.57, 0.5, 39.19], [0.14, 4.61, 37.07], [1.57, 0.5, 34.97], [0.15, 4.64, 32.95]], "largest_force_eV_per_A": 0.069}, "notes_on_the_results": {"warnings": ["Alone, the slab of AgCoO₂ has states deep in its gap, as a face that isn't fully reconstructed does. Its bare levels, the dipole and the work may therefore be far from a real surface's, and so may the line-up where the crystals hardly bond.", "The joined cell has rearranged, moving an atom of Ag in AgCoO₂ by 1.4 Å, and another search could end elsewhere.", "Alone, the slab of AgCoO₂ has rearranged, moving an atom of Ag by 1.6 Å, much as in the joined cell. Its bare levels are that slab's, and the work is measured against it."]}, "run_times": ["structure search with the learned potential PET-MAD and D3 (44 atoms): 131 s on 16 vCPUs (AMD EPYC).", "r²SCAN+rVV10 potentials and edges of a bulk crystal in our DFT code (8 atoms): 4 s on 16 vCPUs (AMD EPYC).", "HSE06 band edges of a bulk crystal in our DFT code (8 atoms): 9 s on 16 vCPUs (AMD EPYC).", "r²SCAN+rVV10 relaxation of a slab in our DFT code, 3 runs (12 to 44 atoms): 21 to 178 s each on 16 vCPUs (AMD EPYC, Intel Xeon).", "r²SCAN+rVV10 single point of a slab in our DFT code, 3 runs (12 to 44 atoms): 19 to 163 s each on 16 vCPUs (AMD EPYC, Intel Xeon)."]}